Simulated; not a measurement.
{"formula": "K2ZrNb6Cl18", "space_group": "R-3", "property": "orbital make-up of the electronic states", "method": {"name": "r²SCAN, with Löwdin's projections of the states", "program": "our DFT code", "known_error": "In our tests on 61 crystals, our DFT code and VASP agreed within 0.05 eV on a centre and 1 point on a share nine times in ten, but another choice of orbitals often changes a share by 10 to 60% of itself, and typically moves a centre by 0.1 eV, or by 0.3 for an early metal's d and 0.7 for a metal's p."}, "notes": ["Our DFT code projects the states on free atoms' orbitals, made orthogonal by Löwdin's method, and our own script averages over energy, so counts and shares are approximate.", "A shell's centre is the mean energy of the middle 80% of its filled states, over all its element's atoms, and its marks are the means around their 10% and 90% points. Its count includes its share of the bonds, so a formally empty shell has one too.", "Energies are from the valence-band top, and states are counted down to −17 eV. A shell may have gaps between its marks, so its centre is a mean and needn't be a level. Weight in a distant band can pull a mark far out, and the centre too.", "The shares of the highest filled and the lowest empty state are means over any states that are degenerate with them. Those within 0.3 eV can differ, since a flatter band nearby can outweigh that state.", "The rest of the states lies in shells that aren't named, such as most elements' outer s, or in no orbital, as between the atoms. Most metals' empty p shells aren't projected on, so their neighbours' counts and shares take in part of that weight.", "The remaining notes are on the crystal's structure and ground state.", "r²SCAN can choose the wrong magnetic order, or give one to a crystal that really has none."], "caution": "The crystal's structure or ground state is in some doubt; see the notes after the results.", "structure": {"cell": {"a": 9.321, "c": 25.362}, "sites": [["K", "6c", 0, 0, 0.2791], ["Zr", "3a", 0, 0, 0], ["Nb", "18f", 0.0451, 0.2012, 0.5447], ["Cl", "18f", 0.0299, 0.2377, 0.9415], ["Cl", "18f", 0.047, 0.2434, 0.1681], ["Cl", "18f", 0.0517, 0.2329, 0.389]], "relaxed_in": "r²SCAN", "starting_structure": "a guess, made by putting other elements into another crystal's structure, and relaxing or resizing it with learned potentials"}, "values": {"filled_shells": {"K 3p": {"electrons_per_atom": 6.0, "centre_eV": -15.5, "lower_mark_eV": -15.5, "upper_mark_eV": -15.5}, "Zr 4d": {"electrons_per_atom": 2.3, "centre_eV": -3.88, "lower_mark_eV": -6.7, "upper_mark_eV": -0.1}, "Nb 4d": {"electrons_per_atom": 3.7, "centre_eV": -3.81, "lower_mark_eV": -7.0, "upper_mark_eV": -1.5}, "Cl 3p": {"electrons_per_atom": 5.4, "centre_eV": -5.56, "lower_mark_eV": -7.1, "upper_mark_eV": -4.1}}, "shares_within_0.3_eV_of_the_valence_band_top_percent": {"Zr 4d": 46, "Nb 4d": 36, "Cl 3p": 15, "the rest": 4}, "shares_within_0.3_eV_of_the_conduction_band_bottom_percent": {"Nb 4d": 80, "Cl 3p": 15, "Zr 4d": 2, "the rest": 4}, "shares_of_the_highest_filled_state_percent": {"Zr 4d": 61, "Nb 4d": 20, "Cl 3p": 14, "the rest": 5}, "shares_of_the_lowest_empty_state_percent": {"Nb 4d": 80, "Cl 3p": 15, "Zr 4d": 1, "the rest": 4}, "other_spins_edge_below_the_valence_band_top_eV": 1.11, "other_spins_edge_above_the_conduction_band_bottom_eV": 0.08, "top_and_bottom_have_opposite_spins": false}, "ground_state": {"method": "r²SCAN", "program": "our DFT code", "energy_above_hull_meV_per_atom": 31, "magnetic_order": "ferromagnetic"}, "notes_on_the_results": {"notes": ["The highest energy at which K 3p holds most of the states is −15.47 eV, and the next band begins 7.75 eV above that.", "The remaining notes are on the crystal's structure and ground state.", "A distortion to a lower symmetry strains the crystal by up to 0.3% and shifts atoms by up to 0.04 Å, which is averaged out in the structure that is given.", "Without a U, the gap in r²SCAN of a compound with moments on an open d shell can be several times too narrow."]}, "run_times": {"this_property": ["Our DFT code, r²SCAN single point with density of states (27 atoms, 5×5×5 k-mesh, 448-point k-mesh for the density of states, spin-polarised): 11 min on 16 vCPUs (Intel Xeon)."]}}